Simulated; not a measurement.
{"film": "amorphous Ga–Sn–Zn oxide (Ga:Sn:Zn = 1:2:4)", "defect": "one H in an oxygen vacancy", "series": "Single H atoms in oxygen vacancies in amorphous Ga–Sn–Zn oxide (Ga:Sn:Zn = 1:2:4), from site to site", "method": "Plane-wave PAW DFT in our DFT code, at the one k-point (¼, ¼, ¼) and at the film's own fixed lattice. r²SCAN found the structures, with the middle of a smooth cutoff at 330 eV in the searches and then at 540 eV. HSE06, DD-PBE0 and HISS are single points at those structures, at 510 eV. DD-PBE0 has 1/ε∞ = 0.275 of exact exchange, by the film's calculated ε∞, and HISS is a double range-separated hybrid. An even number of electrons was relaxed without spin, and then tested for a lower magnetic state in r²SCAN, but in the hybrids only at saddles with a narrow gap. \"HSE06, relaxed\" is no single point, but has each structure converged again in HSE06. At each charge DFT relaxed starting structures about the site, and for a full shell that stayed there a learned potential proposed more. The lowest form at the site was taken, which needn't be the lowest in the cell. Where hops were searched, it then settled, step by step, into any lower minimum that it reaches with its electrons kept, either over less than 0.2 eV or, if that minimum is no hop away, by a way no higher than its lowest hop. Values are for the settled form unless they say otherwise. Only forms with the H on metal were searched, and a hydroxyl beside trapped electrons may lie lower, as one did by 1.1 eV in r²SCAN in a cell of amorphous SnO₂. Further electrons count as the defect's if a metal within 4.2 Å of the H has a good share of them, so their trap may be a new bond beside it. Some starts at −1 moved metals, an O or the H by 1 to 3 Å to make room for one, and how fast such a form arises is unknown. The learned potential followed up only the first round of those starts, and only where that gave a new or lower form. A hop moves an O or H by over 1.5 Å to another site, or changes what an H is bonded to. It keeps any trapped electrons at every minimum and saddle on its way, and in r²SCAN has a barrier back of at least 0.15 eV. Its barrier is r²SCAN's highest saddle over the start, with no zero-point energy or correction for images. Where it has several, those within 0.1 eV of that one were tested too, and some lower ones, as where its prefactor is large. Its rate adds the waiting time over any of them that lengthens the wait by a quarter or more in some method. An untested one may still be the slowest. A rate is along that one way, and counts no time in any minimum but the start. A hop's end may fall further. A single hop may be undone, so these aren't the activation energies of diffusion. Climbing-image nudged elastic bands (NEBs) ran towards the likeliest neighbouring minima. A saddle was sought at each hump, and any that converged was relaxed down both sides, until saddles, or NEBs with no hump, joined the two ends, or a few rounds had run. The lowest hops found are given, with each sort of end in turn. Rates are from harmonic transition-state theory with quantum modes and no thermal expansion, times Skodje and Truhlar's tunnelling factor for a parabolic barrier. A prefactor is one saddle's rate divided by exp(−barrier/kT), so it includes the zero-point energy, which the barrier leaves out. Every method's rate has r²SCAN's prefactor, in which any other mode within 15 cm⁻¹ of zero counts as 15. The modes are the whole cell's, at the lower cutoff. Structures and charges are r²SCAN's. A metal counts as bonded to O and to H within 2.35 and 2.2 Å for Ga, 2.6 and 2.35 Å for Sn and 2.5 and 2.25 Å for Zn. A bond to O is broken or made if it passes that by 0.15 Å on both sides. Coordinates are in Å from the O, the vacant site, the H or the middle of two H.", "film's_making": "The film is modelled by 6 cubic and periodic cells of 165 atoms, with no surface and no hydrogen of their own. They're fully oxidised (Ga at +3, Sn at +4, Zn at +2), so no cation dopes them, and they have no carriers. A learned potential cooled each from a melt, at 30 K/ps from 1,900 to 700 K, at no pressure. Its cations began mixed at random, and cells so small can't show whether they would separate. r²SCAN relaxed the cells to zero pressure, though a cube keeps a shear stress, mostly of 1 to 2 GPa, and aged them: it put a vacancy (neutral, and +2) or a proton at each O, or a hydride beside each metal atom, relaxed, undid that and relaxed again, and kept forms that were over 0.04 eV lower with no O–O or metal–metal bond. A wider search can still find lower ones. A sputtered or ALD film isn't made so, and its structure may differ.", "known_errors": "A random sample of defects was repeated, across some tens of amorphous oxides of In or Sn with various other cations. At the same structures, 55 r²SCAN barriers differed in VASP by 0.04 eV (root mean square; 5% of their mean). Against the RPA at the same structures, 227 barriers differed by 14% of their mean in r²SCAN, 8% in HSE06, 7% in DD-PBE0 and 18% in HISS (root mean squares). On average r²SCAN's were 7% lower, and HISS's 7% higher. The following tests are of the same methods in amorphous In–Ga–Zn oxides, and not in this film. At 34 sites r²SCAN's search was repeated with twice the effort and another seed. Of their 50 lowest barriers, 37 stayed within 0.05 eV. The rest moved by a median of 24%, and three several-fold, mostly as the defect began in another form. At the full cutoff and with opposite finite differences, 12 hops' r²SCAN prefactors moved by 0.08 of a decade (root mean square; 20%), but the harmonic approximation itself wasn't tested. Converged again in cells eight times as large, in r²SCAN at the lower cutoff, 61 barriers moved by 0.10 eV (root mean square; 12% of their mean), and most where the defect rearranges the film widely. Nine more had saddles whose filled level lay over r²SCAN's conduction edge or within 0.3 eV of it, and at least four of those ionised. Even with their electrons kept at the defect, the nine fell by 25% on average (17% in HSE06 at those structures), and two by over 75%.", "lab_check": "Nothing that this method gives for defects in this film has been checked against measurements. Against six measured amorphous oxides with Sn or Mg, HSE06's gaps were on average 31% too narrow, and HISS's and DD-PBE0's 12 and 15% off (root mean squares). What follows is of the same method in oxides of In, Ga and Zn alone. We found no measured barrier or rate that is known to be this defect's, so these values are unchecked. Models of films' anneals and transistors' drift that were built on like calculations have missed their tests against measurements.", "cell": {"atoms": "Ga10 Sn20 Zn40 O95", "side_Å": 12.68, "film's_density_g/cm³": 5.86}, "site": "cell 1, site 114 (GaSnZn2), an O that was chosen at random, apart from its cell's others", "charges": [{"charge": "+1", "start": {"vacant_O_site_in_the_perfect_film": {"its_metals_(and_how_many_O_each_has)": "Ga at 1.87 Å (4 O), Zn at 1.97 Å (4 O), Sn at 2.11 Å (6 O), Zn at 2.30 Å (5 O)", "Bader_charge_e": -1.31, "electron's_potential_energy_over_the_mean_at_O_eV": -0.28}, "hydrogen_is": "H on metal", "hydrogen": [{"nearest_O_Å": 2.621, "its_metals": "Zn at 1.64 Å (3 O), Ga at 1.70 Å (3 O)", "Bader_charge_e": -0.46}]}, "search": "52 relaxations at neighbouring places, 34 NEBs and 41 saddles", "hops": [{"hop": "from H on metal to a hydroxyl", "saddles_on_the_way": 2, "H_moves_Å": [1.91], "film's_change": {"furthest_move": "O by 1.12 Å", "move_over_0.5_Å": "2 O and 1 Zn", "bonds_broken": "1 Sn–O and 2 Zn–O", "bonds_made": "1 Zn–O"}, "saddle": {"its_unstable_mode_moves_most": "H", "hydrogen": [{"nearest_O_Å": 1.51, "its_metals": "Zn at 1.80 Å (3 O), Ga at 1.96 Å (3 O)", "Bader_charge_e": -0.06}], "atoms_within_3.5_Å_of_the_moving_H_xyz": "H 0.00 0.00 0.00; O -0.73 -1.22 -0.50; Zn 1.28 0.77 -1.01; Ga 0.98 0.45 1.64; O -0.33 -0.55 2.41; Zn -0.66 -2.18 1.23; O 2.13 -1.01 -1.28; Zn 0.56 -2.12 -1.69; O -2.64 0.58 0.63; O 0.28 1.31 -2.71; Sn -2.79 -0.96 -0.76; Sn -1.79 2.35 0.89; O 2.61 -0.36 1.78; Zn 2.67 -1.89 0.56; O -2.44 0.28 -2.31; O 1.11 -3.12 0.83", "imaginary_wavenumber_cm⁻¹": 1204}, "end": {"hydrogen_is": "a hydroxyl", "hydrogen": [{"nearest_O_Å": 0.977, "next_O_Å": 2.46, "between_those_O_Å": 2.85, "nearest_O's_metals": "Zn at 2.02 Å (5 O), Zn at 2.05 Å (4 O), Sn at 2.17 Å (6 O)", "Bader_charge_e": 0.55}], "trapped_electrons": {"of_the_highest_filled_level": "Ga with 3 O has 16% (and gains 0.66 e), Zn with 3 O has 13% (and gains 0.37 e), Sn with 5 O has 5% (and gains 0.26 e)", "closest_of_those_metals": "Ga–Zn at 2.62 Å, against 3.14 in the perfect film"}}, "end_over_the_start_eV": {"r²SCAN": -0.01, "HSE06": -0.07, "DD-PBE0": -0.02, "HISS": 0.17, "HSE06, relaxed": -0.07}, "barrier_eV": {"r²SCAN": 1.07, "HSE06": 1.12, "DD-PBE0": 1.17, "HISS": 1.39, "HSE06, relaxed": 1.11}, "barrier's_range_across_methods": {"eV": 0.32, "percent_of_their_mean": 27}, "zero-point_change_eV": -0.1, "rates": {"100 °C": {"prefactor_THz": 1300.0, "log10_of_the_rate_per_second": {"r²SCAN": 0.7, "HSE06": 0.1, "DD-PBE0": -0.6, "HISS": -3.6, "HSE06, relaxed": 0.1}, "range_in_decades": 4.3, "H's_rate_over_D's": 3.6}, "250 °C": {"prefactor_THz": 420.0, "log10_of_the_rate_per_second": {"r²SCAN": 4.4, "HSE06": 3.9, "DD-PBE0": 3.4, "HISS": 1.3, "HSE06, relaxed": 3.9}, "range_in_decades": 3.1, "H's_rate_over_D's": 2.2}, "400 °C": {"prefactor_THz": 270.0, "log10_of_the_rate_per_second": {"r²SCAN": 6.5, "HSE06": 6.1, "DD-PBE0": 5.7, "HISS": 4.1, "HSE06, relaxed": 6.1}, "range_in_decades": 2.4, "H's_rate_over_D's": 1.8}}}, {"hop": "from H on metal to a hydroxyl", "saddles_on_the_way": 1, "H_moves_Å": [2.97], "film's_change": {"furthest_move": "Zn by 1.58 Å", "move_over_0.5_Å": "2 Zn and 1 O", "bonds_broken": "4 Zn–O", "bonds_made": "3 Zn–O"}, "saddle": {"its_unstable_mode_moves_most": "H", "hydrogen": [{"nearest_O_Å": 1.517, "its_metals": "Ga at 1.78 Å (3 O), Zn at 1.84 Å (3 O)", "Bader_charge_e": -0.08}], "atoms_within_3.5_Å_of_the_moving_H_xyz": "H 0.00 0.00 0.00; O 1.07 0.92 0.55; Ga -0.78 -1.16 1.10; Zn -0.61 -0.58 -1.64; O 0.68 0.93 -1.92; Zn -0.47 2.12 -0.91; O -0.80 0.29 2.32; Zn 2.48 0.34 -0.60; O 0.75 -2.08 1.49; Sn 1.22 0.74 2.54; O -2.18 2.22 0.21; O -2.28 -2.08 1.52", "imaginary_wavenumber_cm⁻¹": 1177}, "end": {"hydrogen_is": "a hydroxyl", "hydrogen": [{"nearest_O_Å": 1.007, "next_O_Å": 1.57, "between_those_O_Å": 2.53, "nearest_O's_metals": "Zn at 2.01 Å (4 O), Sn at 2.03 Å (5 O)", "Bader_charge_e": 0.63}], "trapped_electrons": {"of_the_highest_filled_level": "Zn with 3 O has 20% (and gains 0.50 e), Ga with 3 O has 17% (and gains 0.61 e)", "closest_of_those_metals": "Zn–Ga at 2.47 Å, against 3.14 in the perfect film"}}, "end_over_the_start_eV": {"r²SCAN": -0.6, "HSE06": -0.56, "DD-PBE0": -0.52, "HISS": -0.35, "HSE06, relaxed": -0.57}, "barrier_eV": {"r²SCAN": 1.26, "HSE06": 1.34, "DD-PBE0": 1.38, "HISS": 1.58, "HSE06, relaxed": 1.33}, "barrier's_range_across_methods": {"eV": 0.32, "percent_of_their_mean": 23}, "zero-point_change_eV": -0.07, "rates": {"100 °C": {"prefactor_THz": 180.0, "log10_of_the_rate_per_second": {"r²SCAN": -2.7, "HSE06": -3.8, "DD-PBE0": -4.4, "HISS": -7.1, "HSE06, relaxed": -3.8}, "range_in_decades": 4.3, "H's_rate_over_D's": 3.2}, "250 °C": {"prefactor_THz": 68.0, "log10_of_the_rate_per_second": {"r²SCAN": 1.7, "HSE06": 0.9, "DD-PBE0": 0.6, "HISS": -1.4, "HSE06, relaxed": 1.0}, "range_in_decades": 3.1, "H's_rate_over_D's": 2.0}, "400 °C": {"prefactor_THz": 47.0, "log10_of_the_rate_per_second": {"r²SCAN": 4.3, "HSE06": 3.7, "DD-PBE0": 3.4, "HISS": 1.9, "HSE06, relaxed": 3.7}, "range_in_decades": 2.4, "H's_rate_over_D's": 1.8}}}, {"hop": "H moves among the metals", "saddles_on_the_way": 3, "H_moves_Å": [3.95], "film's_change": {"furthest_move": "O by 1.31 Å", "move_over_0.5_Å": "1 O, 1 Zn and 1 Ga", "bonds_broken": "1 Sn–O and 1 Zn–O", "bonds_made": "1 Ga–O and 1 Zn–O"}, "saddle": {"its_unstable_mode_moves_most": "H", "hydrogen": [{"nearest_O_Å": 2.281, "its_metals": "Zn at 1.63 Å (3 O), Zn at 1.76 Å (4 O)", "Bader_charge_e": -0.4}], "atoms_within_3.5_Å_of_the_moving_H_xyz": "H 0.00 0.00 0.00; Zn 1.20 0.94 0.59; Zn 0.37 -1.70 0.28; O 0.15 2.10 -0.88; O 2.09 -0.87 0.92; O -0.86 -1.95 -1.47; O -1.33 -1.84 1.25; O -2.57 0.55 -0.22; Sn -2.06 -0.39 -1.82; Sn 1.01 1.18 -2.39; O -1.05 0.90 -2.99; Sn -3.07 -0.72 1.26; O 2.89 1.11 -1.51; O 2.25 2.45 0.93", "imaginary_wavenumber_cm⁻¹": 367}, "end": {"hydrogen_is": "H on metal", "hydrogen": [{"nearest_O_Å": 2.373, "its_metals": "Sn at 1.77 Å (5 O), Zn at 1.92 Å (4 O)", "Bader_charge_e": -0.42}]}, "end_over_the_start_eV": {"r²SCAN": 1.52, "HSE06": 1.43, "DD-PBE0": 1.44, "HISS": 1.5, "HSE06, relaxed": 1.42}, "barrier_eV": {"r²SCAN": 2.42, "HSE06": 2.4, "DD-PBE0": 2.42, "HISS": 2.59, "HSE06, relaxed": 2.38}, "barrier's_range_across_methods": {"eV": 0.2, "percent_of_their_mean": 8}, "zero-point_change_eV": -0.02, "rates": {"100 °C": {"prefactor_THz": 32.0, "log10_of_the_rate_per_second": {"r²SCAN": -19.2, "HSE06": -18.9, "DD-PBE0": -19.2, "HISS": -21.4, "HSE06, relaxed": -18.7}, "range_in_decades": 2.7, "H's_rate_over_D's": 1.4}, "250 °C": {"prefactor_THz": 31.0, "log10_of_the_rate_per_second": {"r²SCAN": -9.8, "HSE06": -9.6, "DD-PBE0": -9.8, "HISS": -11.4, "HSE06, relaxed": -9.5}, "range_in_decades": 1.9, "H's_rate_over_D's": 1.3}, "400 °C": {"prefactor_THz": 31.0, "log10_of_the_rate_per_second": {"r²SCAN": -4.6, "HSE06": -4.5, "DD-PBE0": -4.6, "HISS": -5.9, "HSE06, relaxed": -4.4}, "range_in_decades": 1.5, "H's_rate_over_D's": 1.3}}}]}], "note_on_the_runs": "A run of rough relaxations has up to four, with the time of all and the steps of the longest.", "run_times": ["rough r²SCAN relaxations of a search, in our DFT code, 17 runs (165 atoms): 407 to 2,377 s each on 4 vCPUs (AMD EPYC, Intel Xeon).", "rough r²SCAN bands, with their saddles and descents, in our DFT code, 34 runs (165 atoms): 191 to 4,218 s each on 4 vCPUs (AMD EPYC, Intel Xeon).", "r²SCAN saddle search and single point, in our DFT code, 3 runs (165 atoms): 255 to 304 s each on 8 vCPUs (AMD EPYC).", "single points in HSE06, DD-PBE0, HISS, with the search for lower states, in our DFT code, 6 runs (165 atoms): 42 to 62 s each on one H100.", "HSE06 saddle search and single point, in our DFT code, 3 runs (165 atoms): 29 to 32 s each on one H100.", "r²SCAN relaxation and single point, in our DFT code, 3 runs (165 atoms): 202 to 213 s each on 8 vCPUs (AMD EPYC).", "HSE06 relaxation and single point, in our DFT code, 3 runs (165 atoms): 23 to 25 s each on one H100.", "the whole cell's rough r²SCAN force constants, by finite differences, in our DFT code, 4 runs (165 atoms): 171 to 182 s each on one H100."]}